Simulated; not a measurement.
{"material": "Im-3m Ra(110) on I4/mmm Bi₂O₂Se(112)", "family": "metals on semiconductors and insulators", "design": {"substrate": "Bi2O2Se", "film": "Ra", "fit": 1}, "method": "Our DFT code. r²SCAN+rVV10 with PAW at 480 eV and a dipole correction, on two stoichiometric slabs that meet at one interface, in vacuum. A metal's slab is about 12 Å thick, and another's about 18 to 22 Å, or less in the densest crystals. The learned potential PET-MAD, with D3, thins the strained film, relaxes each slab's far face, and searches the placings of a few stored endings. It moves a magnetic metal, and some other magnets, only as a whole, and those thin as a usual metal does. For up to three pairs of endings, DFT then relaxes up to 6 Å on each side of the interface, with the rest of the film rigid, and the same atoms of each slab alone. The values are those of the pair with the highest work of separation less the cost of its two cuts, which is the potential's less what the bare slabs gain in DFT. Band edges are the unstrained bulk crystals' in HSE06, plus spin–orbit shifts from r²SCAN in VASP where an element is as heavy as Cu (in a magnet, only with Se, Br, Te or I). They are lined up by the atoms' potentials in each slab's middle, and followed to the interface along any field there. Where a metal's carriers enter r²SCAN's own bands, they are read just behind the relaxed atoms. The crystals were relaxed once beforehand in VASP's r²SCAN+rVV10, and PET-MAD ranked their faces.", "check_against_measurements": {"summary": "The barriers were compared with published measurements on 249 pairs, whatever face was measured and with a pair's two barriers related by its measured gap, and were 0.45 eV off for electrons and 0.53 for holes (root mean square), with the largest misses on wide gaps. Their differences between two substrates under one metal beat predicting none, though for electrons only narrowly without the gaps of over 5 eV, but those between two metals on one substrate didn't: they were 0.44 eV off against 0.38, though 70% of those measured at 0.2 eV or more had the right sign. The works were compared with those of 62 pairs, mostly from liquid drops on ceramics or glass and then raised by 28% (the median by which the solid metals' calculated surface energies exceed their liquids' measured surface tensions), and were 0.76 J/m² too high on average, most of all on nitrides, SiC and diamond, and their differences were worse than predicting none (1.04 against 0.54 J/m²). The dipole is unchecked. Where two metals' barriers were calculated to differ by 0.65 eV or more, the measured difference was typically a third of that, so a ranking of metals is the calculation's, and may not hold in real contacts. The 25 electron barriers that were calculated at 0.6 eV or less, with 1.5 eV or more for holes, were 0.5 eV too low on average. About a fifth of the library was added after this comparison: most of its magnets, ordered alloys and semimetals, every crystal of over 24 atoms, and those with Pr, Nd or a noble gas. Eleven electron barriers with those metals, seven of them Cr's, were then 0.77 eV off, or 0.43 without Cr on BN, which was 2.2 eV too low. Three more were stopped unfinished.", "properties": {"electron barrier": {"bar": "missed, with an error in a change of substrate of 0.63 eV, against a bar of 0.40 and 1.31 for predicting no change", "least_change_taken_as_resolved": "0.65 eV"}, "hole barrier": {"bar": "missed, with an error in a change of substrate of 0.80 eV, against a bar of 0.40 and 1.71 for predicting no change", "least_change_taken_as_resolved": "0.8 eV"}}, "failed": {"a barrier's change between two metals on one substrate": "an error of 0.44 eV, against a bar of 0.40 and 0.38 for predicting no change", "work of separation": "an error in a change of 1.04 J/m², against a bar of 0.45 and 0.54 for predicting no change"}}, "known_limit": "Against measurements of liquid metals on crystals with a gap, this method's works of separation did worse than predicting no change. They are those of ideal, clean faces, and can be many times the measured ones, above all on diamond, SiC and nitrides. Our DFT code often warns that a k-mesh, which is shifted off Γ, lacks the crystal's symmetry. For 107 bulk crystals with that warning, the HSE06 gaps were within 0.1 eV of VASP's. Its effect on the slabs is untested.", "no_result": "In the learned potential PET-MAD the two crystals' atoms mix at once, so the search found no abrupt interface.", "run_times": ["r²SCAN+rVV10 potentials and edges of a bulk crystal in our DFT code (5 atoms): 5 s on 16 vCPUs (AMD EPYC).", "HSE06 band edges of a bulk crystal in our DFT code (5 atoms): 6 s on 16 vCPUs (AMD EPYC)."]}